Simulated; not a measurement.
{"material": "Fm-3m Ir(110) on Cmce P(010)", "family": "metals on semiconductors and insulators", "design": {"substrate": "P", "film": "Ir", "fit": 1}, "method": "One abrupt interface between two stoichiometric slabs in vacuum, at 0 K, with the film strained to the substrate. Indices are on the axes of each space group's standard setting. Each crystal was relaxed beforehand in r²SCAN+rVV10 in VASP. The learned potential PET-MAD ranked its faces and endings, and with D3 chose the arrangement, and but for magnetic metals and some other magnets set the film's thinning and inner displacements and each slab's far face, which DFT holds as they are. r²SCAN+rVV10 in our DFT code (PAW, 480 eV, dipole correction) relaxed up to 6 Å on each side of the interface, and the same atoms of each slab alone, for up to three pairs of endings. The values are those of the pair with the highest work of separation less the cost of its two cuts, which is the potential's less what the bare slabs gain in DFT. Band edges are those of the unstrained bulk crystals in HSE06, plus any spin–orbit shift from r²SCAN in VASP, lined up by the atoms' potentials in each slab's middle, and followed to the interface along any field there.", "check_against_measurements": {"summary": "The barriers were compared with published measurements on 249 pairs, whatever face was measured and with a pair's two barriers related by its measured gap, and were 0.45 eV off for electrons and 0.53 for holes (root mean square), with the largest misses on wide gaps. Their differences between two substrates under one metal beat predicting none, though for electrons only narrowly without the gaps of over 5 eV, but those between two metals on one substrate didn't: they were 0.44 eV off against 0.38, though 70% of those measured at 0.2 eV or more had the right sign. The works were compared with those of 62 pairs, mostly from liquid drops on ceramics or glass and then raised by 28% (the median by which the solid metals' calculated surface energies exceed their liquids' measured surface tensions), and were 0.76 J/m² too high on average, most of all on nitrides, SiC and diamond, and their differences were worse than predicting none (1.04 against 0.54 J/m²). The dipole is unchecked. Where two metals' barriers were calculated to differ by 0.65 eV or more, the measured difference was typically a third of that, so a ranking of metals is the calculation's, and may not hold in real contacts. The 25 electron barriers that were calculated at 0.6 eV or less, with 1.5 eV or more for holes, were 0.5 eV too low on average. About a fifth of the library was added after this comparison: most of its magnets, ordered alloys and semimetals, every crystal of over 24 atoms, and those with Pr, Nd or a noble gas. Eleven electron barriers with those metals, seven of them Cr's, were then 0.77 eV off, or 0.43 without Cr on BN, which was 2.2 eV too low. Three more were stopped unfinished.", "properties": {"electron barrier": {"bar": "missed, with an error in a change of substrate of 0.63 eV, against a bar of 0.40 and 1.31 for predicting no change", "least_change_taken_as_resolved": "0.65 eV"}, "hole barrier": {"bar": "missed, with an error in a change of substrate of 0.80 eV, against a bar of 0.40 and 1.71 for predicting no change", "least_change_taken_as_resolved": "0.8 eV"}}, "failed": {"a barrier's change between two metals on one substrate": "an error of 0.44 eV, against a bar of 0.40 and 0.38 for predicting no change", "work of separation": "an error in a change of 1.04 J/m², against a bar of 0.45 and 0.54 for predicting no change"}}, "known_limit": "Against measurements of liquid metals on crystals with a gap, this method's works of separation did worse than predicting no change. They are those of ideal, clean faces, and can be many times the measured ones, above all on diamond, SiC and nitrides. Our DFT code often warns that a k-mesh, which is shifted off Γ, lacks the crystal's symmetry. For 107 bulk crystals with that warning, the HSE06 gaps were within 0.1 eV of VASP's. Its effect on the slabs is untested.", "warnings": ["Nothing tests how far the two crystals would react in time, or whether this interface could be grown. Other faces, endings or oxygen contents can give very different values."], "caution": "Some of these results are doubtful; see the notes after them.", "substrate": {"formula": "P", "space_group": "Cmce", "lattice_lengths_A": [3.287, 10.659, 4.484], "face": "(010)", "cells_in_the_ending": 1, "outer_planes_before_relaxing": "P₂, P₂ at 2.1 Å", "hse06_gap_eV": 0.39, "r2scan_rvv10_gap_without_spin_orbit_coupling_eV": 0.01, "spin_orbit_coupling_included": false, "bare_ionisation_energy_eV": 4.66, "bare_electron_affinity_eV": 4.27}, "film": {"formula": "Ir", "space_group": "Fm-3m", "lattice_lengths_A": [3.833, 3.833, 3.833], "face": "(110)", "cells_in_the_ending": 1, "outer_planes_before_relaxing": "Ir, Ir at 1.4 Å, Ir at 2.7 Å", "note": "The lattice lengths are the unstrained crystal's, and the bare levels the strained film's.", "bare_work_function_eV": 5.19}, "fit": "3 cells of Ir(110) on 2 of P(010), with [1-1-2] along [001], in 29.5 Å² and 67 atoms; the film is strained by −1.0% and −4.5% in the plane and +2.2% along its normal", "values": {"electron_barrier_eV": 0.13, "hole_barrier_eV": 0.27, "work_of_separation_J_per_m2": 3.8, "shortest_distance_across_A": 2.2, "interface_dipole_eV": 0.79}, "standard_errors": {"electron_barrier_eV": 0.2, "hole_barrier_eV": 0.2, "interface_dipole_eV": 0.2}, "definitions": {"electron_barrier_eV": "The substrate's conduction edge less the Fermi level.", "hole_barrier_eV": "The Fermi level less the substrate's valence edge.", "work_of_separation_J_per_m2": "The energy to part the interface into two relaxed slabs, with the film still strained.", "shortest_distance_across_A": "The shortest distance between an atom of the substrate and one of the film.", "interface_dipole_eV": "How far joining raises the film's levels against the substrate's, from where a common vacuum level puts them.", "standard_errors": "Rough allowances for tied endings, a field in a slab, charge in r²SCAN's bands or a semimetal's gap on the k-mesh. They aren't statistical, and leave out the method's own error."}, "search": ["the learned potential PET-MAD, with D3's dispersion, relaxed 32 placings, and has a work of separation of 3.71 J/m² for this one", "P ends, before relaxing and in one cell of its face, in P₂, P₂ at 2.1 Å"], "other_endings": [], "bonding": "shortest distance across 2.20 Å (Ir–P, the film's atom first); contacts within 1.17 times their covalent radii and 0.7 Å of both atoms' shortest: Ir–P 20.4 per nm² at 2.20–2.27 Å", "structure": {"cell_A": [[0.0, 4.484, 0.0], [-6.574, 0.0, 0.0], [0.0, 0.0, 50.4]], "symbols": "P P P P P P P P P P P P P P P P P P P P P P P P P P P P P P P P P P P P P P P P Ir Ir Ir Ir Ir Ir Ir Ir Ir Ir Ir Ir Ir Ir Ir Ir Ir Ir Ir Ir Ir Ir Ir Ir Ir Ir Ir", "substrate_atoms": 40, "positions_from_the_learned_potential_A": [[-1.65, 1.89, 7.15], [-3.3, 0.44, 7.14], [-1.65, 2.67, 9.24], [-3.3, 4.14, 9.23], [-3.29, 1.85, 12.45], [-1.64, 0.39, 12.45], [-3.29, 2.63, 14.56], [-1.64, 4.1, 14.56], [-1.64, 1.85, 17.78], [-3.29, 0.39, 17.78], [-1.64, 2.63, 19.89], [-3.29, 4.1, 19.89], [-3.29, 1.85, 23.11], [-1.64, 0.39, 23.11], [-3.29, 2.63, 25.22], [-1.64, 4.1, 25.22], [-1.61, 1.7, 28.6], [-3.23, 0.24, 28.27], [-1.96, 2.01, 30.8], [-3.2, 3.75, 30.28], [-4.94, 1.89, 7.15], [-0.01, 0.44, 7.14], [-4.94, 2.67, 9.24], [-0.01, 4.14, 9.23], [0.0, 1.85, 12.45], [-4.93, 0.39, 12.45], [0.0, 2.63, 14.56], [-4.93, 4.1, 14.56], [-4.93, 1.85, 17.78], [0.0, 0.39, 17.78], [-4.93, 2.63, 19.89], [0.0, 4.1, 19.89], [0.0, 1.85, 23.11], [-4.93, 0.39, 23.11], [0.0, 2.63, 25.22], [-4.93, 4.1, 25.22], [-4.97, 1.7, 28.26], [-0.01, 0.24, 28.6], [-5.0, 2.67, 30.28], [-6.23, 4.41, 30.8], [-5.19, 1.72, 43.26], [-5.19, 3.96, 42.0], [-5.19, 1.72, 40.59], [-5.19, 3.96, 39.18], [-5.19, 1.72, 37.84], [-5.2, 3.94, 36.45], [-5.19, 1.69, 35.05], [-5.17, 3.91, 33.7], [-5.29, 1.54, 32.14], [-0.81, 3.21, 43.26], [-0.81, 0.97, 42.0], [-0.81, 3.21, 40.59], [-0.81, 0.97, 39.18], [-0.81, 3.21, 37.84], [-0.81, 0.97, 36.46], [-0.81, 3.21, 35.05], [-0.81, 0.97, 33.73], [-0.81, 3.21, 32.33], [-3.0, 0.22, 43.26], [-3.0, 2.46, 42.0], [-3.0, 0.22, 40.59], [-3.0, 2.46, 39.18], [-3.0, 0.22, 37.84], [-3.0, 2.48, 36.45], [-3.0, 0.26, 35.05], [-3.03, 2.51, 33.7], [-2.91, 0.4, 32.15]], "relaxed_positions_A": [[-1.65, 1.89, 7.15], [-3.3, 0.44, 7.14], [-1.65, 2.67, 9.24], [-3.3, 4.14, 9.23], [-3.29, 1.85, 12.45], [-1.64, 0.39, 12.45], [-3.29, 2.63, 14.56], [-1.64, 4.1, 14.56], [-1.64, 1.85, 17.78], [-3.29, 0.39, 17.78], [-1.64, 2.63, 19.89], [-3.29, 4.1, 19.89], [-3.29, 1.85, 23.11], [-1.64, 0.39, 23.11], [-3.29, 2.63, 25.22], [-1.64, 4.1, 25.22], [-1.62, 1.72, 28.6], [-3.24, 0.26, 28.3], [-1.95, 2.0, 30.82], [-3.2, 3.74, 30.29], [-4.94, 1.89, 7.15], [-0.01, 0.44, 7.14], [-4.94, 2.67, 9.24], [-0.01, 4.14, 9.23], [0.0, 1.85, 12.45], [-4.93, 0.39, 12.45], [0.0, 2.63, 14.56], [-4.93, 4.1, 14.56], [-4.93, 1.85, 17.78], [0.0, 0.39, 17.78], [-4.93, 2.63, 19.89], [0.0, 4.1, 19.89], [0.0, 1.85, 23.11], [-4.93, 0.39, 23.11], [0.0, 2.63, 25.22], [-4.93, 4.1, 25.22], [-4.96, 1.69, 28.29], [-0.02, 0.23, 28.6], [-5.01, 2.69, 30.29], [-6.25, 4.43, 30.82], [-5.19, 1.72, 43.27], [-5.19, 3.96, 42.02], [-5.19, 1.72, 40.6], [-5.2, 3.96, 39.2], [-5.2, 1.72, 37.86], [-5.2, 3.95, 36.46], [-5.19, 1.7, 35.07], [-5.18, 3.92, 33.73], [-5.31, 1.54, 32.14], [-0.81, 3.21, 43.27], [-0.81, 0.97, 42.02], [-0.81, 3.22, 40.6], [-0.81, 0.97, 39.2], [-0.81, 3.22, 37.86], [-0.81, 0.97, 36.48], [-0.81, 3.22, 35.09], [-0.81, 0.97, 33.75], [-0.81, 3.22, 32.33], [-3.0, 0.22, 43.27], [-3.0, 2.47, 42.02], [-3.0, 0.23, 40.6], [-3.0, 2.47, 39.2], [-3.0, 0.23, 37.86], [-3.0, 2.48, 36.46], [-3.01, 0.25, 35.07], [-3.02, 2.51, 33.73], [-2.89, 0.41, 32.14]], "largest_force_eV_per_A": 0.018}, "notes_on_the_results": {"warnings": ["r²SCAN all but closes P's gap, so its edges are less sure.", "The Fermi level has reached r²SCAN's own conduction band, whose carriers hold it back, so the barriers are less sure. The edges are read just behind the relaxed atoms."]}, "run_times": ["structure search with the learned potential PET-MAD and D3 (67 atoms): 106 s on 16 vCPUs (Intel Xeon).", "r²SCAN+rVV10 potentials and edges of a bulk crystal in our DFT code (4 atoms): 6 s on 16 vCPUs (AMD EPYC).", "HSE06 band edges of a bulk crystal in our DFT code (4 atoms): 7 s on 16 vCPUs (AMD EPYC).", "r²SCAN+rVV10 relaxation of a slab in our DFT code, 3 runs (27 to 67 atoms): 40 to 137 s each on 16 vCPUs (AMD EPYC).", "r²SCAN+rVV10 single point of a slab in our DFT code, 3 runs (27 to 67 atoms): 33 to 262 s each on 16 vCPUs (AMD EPYC, Intel Xeon)."]}